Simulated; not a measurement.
{"material": "amorphous Si₈₈Ta₁₂ oxide", "family": "silicate, aluminate and oxynitride glasses", "design": {"Al": 0, "Mg": 0, "Sr": 0, "La": 0, "Y": 0, "Sc": 0, "Ta": 12, "Ti": 0, "nitrogen": 0}, "nominal_atomic_percent": {"Si": 28.76, "Ta": 3.92, "O": 67.32}, "method": "One small cell of this glass, which a learned potential quenched from the melt. r²SCAN in the DFT code relaxed the atoms without spin, in a cell whose volume the potential had set, and HSE06 was run on the result. A gap lies between a cell's highest filled and lowest empty levels at Γ, so tail and defect states count. The formation energy is from the elements' crystals and O₂ and N₂ molecules, with no correction. The quench is many orders of magnitude faster than any real melt's, and the glass has no hydrogen or pores, so a deposited film may be denser or lighter. This composition may crystallise or unmix when it is really melted.", "check_against_measurements": "None of these values has been checked against measurements.", "atoms_in_the_cell": {"O": 54, "Si": 22, "Ta": 4}, "shows_crystalline_order": false, "formation_energy_ev_per_atom": -2.908, "r2scan_gap_ev": 4.084, "hse06_gap_ev": 5.167, "relaxation": {"converged": true, "steps": 14, "energy_change_ev": -0.212, "largest_force_left_ev_per_angstrom": 0.022}, "structure_from_the_learned_potential": {"cubic_cell_side_angstrom": 10.717, "positions_angstrom": {"O": [[5.389, 1.997, 6.727], [9.457, 10.53, 2.422], [2.349, 5.685, 0.665], [4.05, 6.462, 9.421], [4.006, 10.266, 0.423], [2.918, 3.768, 2.16], [9.535, 2.113, 0.609], [4.683, 4.099, 8.307], [0.479, 7.926, 6.63], [10.337, 8.474, 0.633], [9.28, 3.731, 2.904], [6.171, 4.757, 6.208], [0.788, 5.431, 2.781], [5.226, 0.625, 8.994], [7.048, 7.491, 6.482], [3.931, 2.107, 0.111], [2.779, 0.934, 2.344], [2.117, 5.926, 6.022], [8.781, 4.194, 9.819], [3.83, 10.55, 6.881], [7.146, 3.276, 8.112], [7.542, 1.736, 2.933], [6.228, 0.956, 0.693], [1.411, 6.108, 9.033], [6.558, 5.54, 9.408], [2.252, 3.731, 9.424], [5.623, 0.009, 3.094], [2.642, 8.225, 4.912], [8.09, 5.792, 4.698], [0.268, 4.308, 0.194], [2.174, 3.785, 4.624], [9.014, 9.395, 6.826], [7.318, 8.761, 2.279], [2.43, 1.143, 5.175], [7.24, 9.406, 4.748], [8.355, 5.499, 7.447], [1.362, 10.385, 0.503], [0.942, 10.407, 6.701], [2.75, 8.991, 2.388], [2.104, 8.299, 10.061], [3.253, 6.432, 3.008], [5.159, 2.626, 2.368], [2.878, 7.853, 7.557], [5.004, 8.286, 3.638], [4.81, 4.503, 0.332], [10.531, 4.988, 5.144], [0.002, 2.469, 9.029], [10.107, 7.86, 3.731], [2.265, 1.581, 7.884], [1.08, 3.703, 7.005], [0.338, 1.874, 3.4], [6.449, 10.128, 7.061], [10.708, 9.392, 8.916], [8.884, 6.513, 1.989]], "Si": [[5.252, 0.467, 7.383], [7.752, 4.672, 8.706], [6.293, 9.261, 3.437], [4.85, 0.785, 10.532], [2.652, 7.197, 9.015], [1.537, 4.977, 10.19], [10.595, 9.29, 7.276], [7.469, 9.077, 6.322], [2.716, 10.29, 1.416], [7.413, 5.903, 6.146], [9.975, 3.23, 10.25], [0.73, 9.131, 10.357], [2.28, 5.388, 2.245], [3.408, 7.991, 3.492], [2.357, 0.496, 6.682], [6.139, 1.316, 2.291], [5.791, 3.508, 7.24], [1.422, 2.866, 8.321], [4.984, 5.142, 9.544], [4.221, 3.274, 1.196], [2.002, 7.508, 6.226], [1.256, 4.619, 5.702]], "Ta": [[9.631, 5.482, 3.453], [9.26, 8.44, 2.244], [9.362, 1.716, 2.428], [2.122, 2.152, 3.651]]}}, "structure_relaxed_by_dft": {"cubic_cell_side_angstrom": 10.717, "positions_angstrom": {"O": [[5.412, 1.986, 6.73], [9.469, 10.568, 2.226], [2.335, 5.716, 0.677], [4.04, 6.422, 9.395], [4.014, 10.25, 0.431], [2.895, 3.753, 2.15], [9.54, 2.126, 0.567], [4.686, 4.044, 8.329], [0.486, 7.913, 6.573], [10.429, 8.39, 0.613], [9.248, 3.687, 2.923], [6.18, 4.759, 6.266], [0.758, 5.415, 2.783], [5.188, 0.636, 8.997], [7.06, 7.48, 6.503], [3.926, 2.095, 0.131], [2.741, 0.896, 2.346], [2.174, 5.935, 5.987], [8.74, 4.233, 9.866], [3.813, 10.575, 6.876], [7.157, 3.261, 8.143], [7.566, 1.714, 2.878], [6.211, 0.948, 0.698], [1.412, 6.124, 9.028], [6.535, 5.534, 9.384], [2.232, 3.744, 9.452], [5.615, 0.02, 3.123], [2.659, 8.246, 4.9], [8.098, 5.775, 4.724], [0.243, 4.356, 0.193], [2.123, 3.784, 4.592], [9.016, 9.375, 6.831], [7.338, 8.802, 2.322], [2.394, 1.166, 5.196], [7.211, 9.425, 4.786], [8.377, 5.486, 7.469], [1.368, 10.368, 0.475], [0.945, 10.396, 6.706], [2.759, 8.969, 2.366], [2.179, 8.312, 10.046], [3.23, 6.422, 3.024], [5.152, 2.616, 2.385], [2.878, 7.858, 7.543], [5.012, 8.282, 3.643], [4.801, 4.491, 0.34], [10.536, 5.035, 5.176], [10.686, 2.548, 8.99], [10.116, 8.172, 3.706], [2.241, 1.581, 7.911], [1.14, 3.739, 7.007], [0.33, 1.862, 3.396], [6.442, 10.113, 7.106], [0.038, 9.339, 8.89], [8.939, 6.504, 2.084]], "Si": [[5.248, 0.462, 7.391], [7.745, 4.671, 8.715], [6.295, 9.271, 3.457], [4.843, 0.778, 10.541], [2.668, 7.191, 8.998], [1.526, 5.009, 10.197], [10.599, 9.257, 7.259], [7.46, 9.065, 6.341], [2.71, 10.269, 1.4], [7.428, 5.894, 6.182], [9.96, 3.283, 10.236], [0.768, 9.089, 10.337], [2.249, 5.386, 2.261], [3.421, 7.985, 3.481], [2.333, 0.51, 6.7], [6.133, 1.302, 2.289], [5.809, 3.487, 7.269], [1.42, 2.895, 8.327], [4.976, 5.115, 9.543], [4.217, 3.264, 1.206], [2.022, 7.515, 6.201], [1.267, 4.648, 5.69]], "Ta": [[9.591, 5.384, 3.489], [9.268, 8.422, 2.194], [9.372, 1.673, 2.364], [2.1, 2.134, 3.653]]}}, "run_times": ["a learned potential's quench at 7 K/ps in LAMMPS, 4 melts to a run, 4 runs (401 atoms): 4,450 to 4,543 s each on 4 vCPUs (AMD EPYC).", "a learned potential's quench of 6 small cells in LAMMPS (83 atoms): 242 s on 4 vCPUs (AMD EPYC).", "r²SCAN relaxation, 6 runs (79 to 83 atoms): 45 to 118 s each on 16 vCPUs (AMD EPYC, Intel Xeon).", "r²SCAN single point, 6 runs (79 to 83 atoms): 9 to 10 s each on 16 vCPUs (AMD EPYC).", "HSE06 single point, 6 runs (79 to 83 atoms): 19 to 29 s each on 16 vCPUs (AMD EPYC, Intel Xeon)."]}